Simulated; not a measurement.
{"formula": "SrSb2O6", "space_group": "P6_3/mcm", "property": "effective masses", "method": {"name": "r²SCAN without spin–orbit coupling or phonons, as the bare bands' conductivity masses, averaged over each edge's carriers at 300 K", "program": "The DFT code and BoltzTraP2 26.3.1", "known_error": "In our tests against HSE06 with spin–orbit coupling, r²SCAN's mean masses were 8% off for the electrons of 12 semiconductors and 13% off for the holes of nine, which were mostly too light."}, "notes": ["A carrier's mass is the harmonic mean over directions.", "The distance to the next band is the least at one k-point, among the states within 0.1 eV of the edge.", "The remaining notes are on the crystal's structure and ground state.", "The gap in r²SCAN is typically 20 to 30% too narrow, by our tests."], "values": {"electron_mass_mₑ": 0.44, "electron_masses_by_direction_mₑ": {"in the ab plane": 0.4, "along c": 0.56}, "electron_density_of_states_mass_mₑ": 0.44, "effective_density_of_conduction_states_at_300_K_per_cm3": 7.3e+18, "conduction_bottom_at": "Γ", "distance_to_the_next_conduction_band_eV": 0.76, "hole_mass_mₑ": 2.3, "hole_masses_by_direction_mₑ": {"in the ab plane": 3.6, "along c": 1.3}, "hole_density_of_states_mass_mₑ": 3.7, "effective_density_of_valence_states_at_300_K_per_cm3": 1.8e+20, "valence_top_at": "K", "distance_to_the_next_valence_band_eV": 0.14}, "structure": {"cell": {"a": 5.279, "c": 10.892}, "sites": [["Sr", "2a", 0, 0, 0.25], ["Sb", "4d", "1/3", "2/3", 0], ["O", "12k", 0.3763, 0, 0.1016]], "relaxed_in": "r²SCAN", "starting_structure": "a guess, made by putting other elements into another crystal's structure, and relaxing or resizing it with learned potentials"}, "ground_state": {"method": "r²SCAN", "program": "dft", "energy_above_hull_meV_per_atom": 0, "magnetic_order": "none"}, "run_times": {"this_property": ["r²SCAN single point with band energies (18 atoms, 75 k-points, bands at 30 k-points): 17 s on 4 vCPUs (AMD EPYC).", "r²SCAN single point with band energies, 4 runs (18 atoms, 75 k-points): from 9 s (bands at 161 k-points) to 22 s (bands at 320 k-points) on 16 vCPUs (AMD EPYC), summing to 61 s.", "BoltzTraP2, band interpolation and Boltzmann transport (18 atoms, 8 bands, 308 irreducible k-points): 6 s on 4 vCPUs (AMD EPYC).", "Together these used 18 vCPU-minutes."]}}